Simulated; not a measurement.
{"series": "Reactions of SiH2I2 in the gas: insertion at Si–I", "what_changes": "the other molecule", "about": "These values are gathered from the members' own records, and the series may have further members that aren't given here. A pair of members is compared in the methods that have both. The methods disagree on it if two put it in opposite orders, each by more than any stated margin, and it's otherwise too close to tell if one is within that margin. Signs are counted likewise. A percentage is null where the mean size is within the margin. Agreement between methods doesn't show that they're right.", "quantities": [{"quantity": "the reaction's enthalpy at 298 K, in kJ/mol", "methods_and_checks": ["Single points in def2-TZVPD in PySCF, on ωB97X-D3(BJ) structures (or in a few cases ωB97X-V's) that the learned potential OrbMol-v2 proposed, with harmonic thermal terms. Each is one reaction of free molecules in the gas, which was listed by rule, and the pair may react faster in another way. Against measurements on small molecules, ωB97M-V missed three of our five marks. Its reaction enthalpies are off by 7 kJ/mol on average (8%) in 27 cases with no transition metal, which passed, and by 20 (24%) in 14 with one, which missed. Its 16 rates of abstraction are off threefold on average, which passed. Its 12 other rates are off twentyfold, and their changes between like cases by 106%, which missed. The worst are its only two of transition metals: Ti(NMe2)4 with NH3 is ten million times too slow, for no known reason, and Fe(CO)4 with H2, which changes spin, 20,000 times too fast. Its 20 activation energies are off by 7 kJ/mol (42%), which missed. In that order CCSD(T), which lacks that Ti case, is off by 6%, 16%, elevenfold, eightfold and 21%. Four more cases have no calculated rate. Nearly all the rates are of silanes and germanes, and none is of Mo, W, Ru, Rh or Ir, nor of an exchange between centres, a silylation, an addition to an oxo or a transfer of O."], "members": [{"member": "SiH2I2 + GeH2 → GeH2ISiH2I", "note": "Its own record has doubts.", "ωB97M-V": -174.1, "PW6B95-D3(BJ)": -180.8, "PBE0-D3(BJ)": -197.4, "r²SCAN-D4": -199.3}, {"member": "SiH2I2 + SiCl2 → SiH2ISiCl2I", "note": "Its own record has doubts.", "ωB97M-V": -132.5, "PW6B95-D3(BJ)": -144.2, "PBE0-D3(BJ)": -160.9, "r²SCAN-D4": -158.1}, {"member": "SiH2I2 + SiF2 → SiH2ISiF2I", "note": "Its own record has doubts.", "ωB97M-V": -115.5, "PW6B95-D3(BJ)": -130.1, "PBE0-D3(BJ)": -146.2, "r²SCAN-D4": -151.1}, {"member": "SiH2I2 + SiH2 → SiH2ISiH2I", "note": "Its own record has doubts.", "ωB97M-V": -226.0, "PW6B95-D3(BJ)": -240.9, "PBE0-D3(BJ)": -255.6, "r²SCAN-D4": -258.1}, {"member": "SiH2I2 + SiHCl → SiH2ISiHClI", "note": "Its own record has doubts.", "ωB97M-V": -184.3, "PW6B95-D3(BJ)": -197.2, "PBE0-D3(BJ)": -212.9, "r²SCAN-D4": -212.7}], "agreement": {"margin": 4.0, "all methods": {"on_each_member's_sign": {"agree": 5, "disagree": 0}, "on_each_pair's_order": {"agree": 10, "disagree": 0}}, "PW6B95-D3(BJ) against ωB97M-V": {"on_each_member's_sign": {"agree": 5, "disagree": 0}, "on_each_pair's_order": {"agree": 10, "disagree": 0}, "mean_difference": -12.2, "mean_absolute_difference_as_percent_of_the_mean_size": 7.3, "mean_absolute_difference_in_changes_between_members_as_percent_of_their_mean_size": 7.1}, "PBE0-D3(BJ) against ωB97M-V": {"on_each_member's_sign": {"agree": 5, "disagree": 0}, "on_each_pair's_order": {"agree": 10, "disagree": 0}, "mean_difference": -28.1, "mean_absolute_difference_as_percent_of_the_mean_size": 16.9, "mean_absolute_difference_in_changes_between_members_as_percent_of_their_mean_size": 5.9}, "r²SCAN-D4 against ωB97M-V": {"on_each_member's_sign": {"agree": 5, "disagree": 0}, "on_each_pair's_order": {"agree": 10, "disagree": 0}, "mean_difference": -29.4, "mean_absolute_difference_as_percent_of_the_mean_size": 17.6, "mean_absolute_difference_in_changes_between_members_as_percent_of_their_mean_size": 10.0}}}, {"quantity": "the enthalpy of the fastest path's highest saddle over the free reactants at 298 K, in kJ/mol", "methods_and_checks": ["Single points in def2-TZVPD in PySCF, on ωB97X-D3(BJ) structures (or in a few cases ωB97X-V's) that the learned potential OrbMol-v2 proposed, with harmonic thermal terms. Each is one reaction of free molecules in the gas, which was listed by rule, and the pair may react faster in another way. Against measurements on small molecules, ωB97M-V missed three of our five marks. Its reaction enthalpies are off by 7 kJ/mol on average (8%) in 27 cases with no transition metal, which passed, and by 20 (24%) in 14 with one, which missed. Its 16 rates of abstraction are off threefold on average, which passed. Its 12 other rates are off twentyfold, and their changes between like cases by 106%, which missed. The worst are its only two of transition metals: Ti(NMe2)4 with NH3 is ten million times too slow, for no known reason, and Fe(CO)4 with H2, which changes spin, 20,000 times too fast. Its 20 activation energies are off by 7 kJ/mol (42%), which missed. In that order CCSD(T), which lacks that Ti case, is off by 6%, 16%, elevenfold, eightfold and 21%. Four more cases have no calculated rate. Nearly all the rates are of silanes and germanes, and none is of Mo, W, Ru, Rh or Ir, nor of an exchange between centres, a silylation, an addition to an oxo or a transfer of O."], "members": [{"member": "SiH2I2 + SiCl2 → SiH2ISiCl2I", "note": "Its own record has doubts.", "ωB97M-V": 39.4, "PW6B95-D3(BJ)": 17.4, "PBE0-D3(BJ)": 6.8, "r²SCAN-D4": 9.7}, {"member": "SiH2I2 + SiF2 → SiH2ISiF2I", "note": "Its own record has doubts.", "ωB97M-V": 62.1, "PW6B95-D3(BJ)": 39.3, "PBE0-D3(BJ)": 28.6, "r²SCAN-D4": 25.2}, {"member": "SiH2I2 + SiHCl → SiH2ISiHClI", "note": "Its own record has doubts.", "ωB97M-V": -8.7, "PW6B95-D3(BJ)": -30.8, "PBE0-D3(BJ)": -42.0, "r²SCAN-D4": -41.2}], "agreement": {"margin": 4.0, "all methods": {"on_each_member's_sign": {"agree": 3, "disagree": 0}, "on_each_pair's_order": {"agree": 3, "disagree": 0}}, "PW6B95-D3(BJ) against ωB97M-V": {"on_each_member's_sign": {"agree": 3, "disagree": 0}, "on_each_pair's_order": {"agree": 3, "disagree": 0}, "mean_difference": -22.3, "mean_absolute_difference_as_percent_of_the_mean_size": 60.7, "mean_absolute_difference_in_changes_between_members_as_percent_of_their_mean_size": 1.1}, "PBE0-D3(BJ) against ωB97M-V": {"on_each_member's_sign": {"agree": 3, "disagree": 0}, "on_each_pair's_order": {"agree": 3, "disagree": 0}, "mean_difference": -33.1, "mean_absolute_difference_as_percent_of_the_mean_size": 90.2, "mean_absolute_difference_in_changes_between_members_as_percent_of_their_mean_size": 1.3}, "r²SCAN-D4 against ωB97M-V": {"on_each_member's_sign": {"agree": 3, "disagree": 0}, "on_each_pair's_order": {"agree": 3, "disagree": 0}, "mean_difference": -33.0, "mean_absolute_difference_as_percent_of_the_mean_size": 89.9, "mean_absolute_difference_in_changes_between_members_as_percent_of_their_mean_size": 10.2}}}]}